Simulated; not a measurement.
{"property": "energy of a planar fault in a random alloy", "host": "Al", "host_structure": "fcc", "alloy": "Al(1−x)Ga(x) at x = 0.083", "fault": "midpoint of the slip by 1/6[1 1 -2] on (1 1 1)", "series": ["The midpoint of the slip by 1/6[1 1 -2] on (1 1 1) in fcc Al(1−x)Ga(x)", "The midpoint of the slip by 1/6[1 1 -2] on (1 1 1) in fcc Al with a guest on a twelfth of the sites of Al"], "definition": "The energy is the excess over the same cell before it slips, for each unit of area. The midpoint lies at or near the top of the slip's barrier. It's the mean over six planes, each slipped in turn, with no atoms changing places, and so with no segregation. The alloy is taken as random, in the host's structure, and needn't be stable so.", "method": "r²SCAN, with plane waves and PAW, in a leaning periodic cell of 72 atoms with no vacuum, and one fault in its 14 Å. The cell is a special quasirandom one of our own making, with as many guests in each plane, annealed so that their pairs, and the changes in those on slipping, are near a random alloy's. Its volume and atoms were relaxed. After each slip the atoms and the cell's height relaxed again, with each atomic plane's centre held sideways. The plane waves faded out smoothly about a cutoff of 360 eV, with Gaussian smearing of 0.2 eV, and energies are taken to zero width. It was relaxed on 4×4×3 k-points, and its energy is on 9×9×6. The DFT code's search for lower electronic states ran on each final structure, on the coarser mesh, and included magnetic ones. PBEsol and RPBE repeated every slip as single points on r²SCAN's structures, at 300 and 300 eV. The structures were scaled by 1.005 for PBEsol and 1.018 for RPBE, which brings the pure host to that functional's own volume. There is no spin–orbit coupling, and no vibration or temperature. r²SCAN took 3 such cells, from different seeds, and the energy is their mean. The other methods took the first alone, and add r²SCAN's change from that to the mean. The details below are the first's.", "known_errors": "The energy of slip hasn't been checked against measurements. Denser k-meshes moved three metallic alloys' energies by about 2 mJ/m² or less, which is up to a third of a small one. Six pure metals in this short cell were within 3 mJ/m² of their own records, which is 16% for Ag. Dilute cells from different seeds can be alike, and then understate the error. ", "fault_energy_mJ_per_m2": {"r2SCAN": 186, "PBEsol": 144, "RPBE": 128}, "agreement": "The methods agree on the sign. They span 58, or 38% of their mean size.", "by_cell_r2SCAN_mJ_per_m2": [186, 186, 186], "by_slip_mJ_per_m2": {"r2SCAN": [188, 186, 189, 182, 184, 188], "PBEsol": [146, 144, 146, 141, 142, 145], "RPBE": [129, 130, 129, 126, 127, 129]}, "standard_deviation_of_single_slips_r2SCAN_mJ_per_m2": 2.8, "at_the_fault_r2SCAN": {"on_the_coarser_mesh_mJ_per_m2": 179, "expansion_along_the_normal_ang": 0.11, "bonds_across_a_plane": {"Al–Al": {"count": 20.2, "mean_ang": 2.78}, "Al–Ga": {"count": 3.7, "mean_ang": 2.784}, "Ga–Ga": {"count": 0.2, "mean_ang": 2.813}}}, "before_the_slip_r2SCAN": {"a_ang": 4.001, "a_over_the_host's": 1.0016, "bonds_in_the_cell": {"Al–Al": {"count": 362.0, "mean_ang": 2.828}, "Al–Ga": {"count": 68.0, "mean_ang": 2.837}, "Ga–Ga": {"count": 2.0, "mean_ang": 2.862}}, "cell_ang": [[8.488, -4.9, 0.0], [0.0, 9.801, 0.0], [0.0, 0.0, 13.861]], "atoms_ang": ["Al 1.412 0.815 1.157", "Al 2.822 3.267 1.155", "Al 4.236 0.829 1.160", "Al 5.660 3.269 1.154", "Al 7.080 0.828 1.158", "Al 0.008 8.167 1.155", "Al 1.417 5.714 1.156", "Al 2.830 -1.635 1.157", "Al 4.238 5.705 1.149", "Ga 5.657 -1.633 1.154", "Al 7.079 -4.095 1.150", "Al -0.001 3.266 1.156", "Al 2.821 1.628 3.457", "Al 4.243 4.072 3.459", "Al 5.666 1.621 3.454", "Al 7.074 4.067 3.465", "Al 0.009 6.530 3.462", "Al 1.408 -0.818 3.465", "Al 2.828 6.537 3.465", "Al 4.236 -0.810 3.474", "Ga 5.658 -3.280 3.492", "Al 7.085 -0.813 3.473", "Al -0.001 1.634 3.465", "Al 1.423 4.083 3.465", "Al -0.006 0.005 5.774", "Al 1.415 2.451 5.772", "Al 2.817 -0.009 5.773", "Ga 4.253 2.433 5.772", "Al 5.662 -0.021 5.766", "Al 7.083 2.449 5.764", "Al 0.015 4.897 5.768", "Al 1.410 7.352 5.776", "Al 2.836 4.907 5.775", "Al 4.235 -2.449 5.789", "Al 5.662 4.898 5.788", "Al 7.083 -2.447 5.790", "Al 1.415 0.817 8.077", "Al 2.830 3.273 8.087", "Al 4.239 0.808 8.084", "Al 5.654 3.277 8.095", "Ga 7.072 0.819 8.074", "Al 0.000 8.178 8.085", "Al 1.421 5.722 8.085", "Al 2.824 -1.632 8.086", "Al 4.242 5.718 8.088", "Al 5.657 -1.645 8.085", "Al 7.075 -4.084 8.089", "Al 0.012 3.261 8.087", "Ga 2.832 1.633 10.407", "Al 4.243 4.098 10.400", "Al 5.661 1.648 10.391", "Al 7.075 4.087 10.397", "Al -0.003 6.537 10.404", "Al 1.413 -0.825 10.396", "Al 2.825 6.535 10.394", "Al 4.246 -0.826 10.382", "Al 5.660 -3.265 10.393", "Al 7.075 -0.819 10.389", "Al -0.002 1.632 10.395", "Al 1.405 4.092 10.396", "Al 0.008 0.003 12.704", "Al 1.407 2.452 12.714", "Al 2.825 -0.008 12.716", "Al 4.241 2.474 12.716", "Ga 5.648 0.027 12.682", "Al 7.080 2.469 12.709", "Al -0.005 4.901 12.709", "Al 1.415 7.346 12.707", "Al 2.820 4.900 12.704", "Al 4.237 -2.459 12.695", "Al 5.662 4.910 12.705", "Al 7.075 -2.452 12.696"]}, "run_times": ["r²SCAN relaxation of the perfect crystal, in the DFT code (1 atoms): 9 s on 8 vCPUs (AMD EPYC).", "r²SCAN relaxation and single point of the perfect alloy, in the DFT code, 3 runs (72 atoms): 255 to 420 s each on 16 vCPUs (AMD EPYC).", "r²SCAN relaxation and single point of the alloy, slipped on one plane, in the DFT code, 18 runs (72 atoms): 234 to 463 s each on 16 vCPUs (AMD EPYC).", "PBEsol search for the perfect crystal's volume, in the DFT code (1 atoms): 4 s on 8 vCPUs (AMD EPYC).", "PBEsol single points on r²SCAN's structures, in the DFT code, 7 runs (72 atoms): 114 to 143 s each on 16 vCPUs (AMD EPYC).", "RPBE search for the perfect crystal's volume, in the DFT code (1 atoms): 5 s on 8 vCPUs (AMD EPYC).", "RPBE single points on r²SCAN's structures, in the DFT code, 7 runs (72 atoms): 115 to 147 s each on 16 vCPUs (AMD EPYC)."]}